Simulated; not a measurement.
{"material": "amorphous Si₇₂La₂₈ oxynitride with 22% N", "family": "silicate, aluminate and oxynitride glasses", "design": {"Al": 0, "Mg": 0, "Sr": 0, "La": 28, "Y": 0, "Sc": 0, "Ta": 0, "Ti": 0, "nitrogen": 22}, "nominal_atomic_percent": {"Si": 26.91, "La": 10.46, "O": 48.85, "N": 13.78}, "method": "One small cell of this glass, which a learned potential quenched from the melt. r²SCAN in the DFT code relaxed the atoms without spin, in a cell whose volume the potential had set, and HSE06 was run on the result. A gap lies between a cell's highest filled and lowest empty levels at Γ, so tail and defect states count. The formation energy is from the elements' crystals and O₂ and N₂ molecules, with no correction. The quench is many orders of magnitude faster than any real melt's, and the glass has no hydrogen or pores, so a deposited film may be denser or lighter. This composition may crystallise, unmix or lose nitrogen when it is really melted.", "check_against_measurements": "None of these values has been checked against measurements.", "atoms_in_the_cell": {"La": 8, "N": 12, "O": 40, "Si": 23}, "shows_crystalline_order": false, "formation_energy_ev_per_atom": -2.669, "r2scan_gap_ev": 3.677, "hse06_gap_ev": 4.803, "relaxation": {"converged": true, "steps": 7, "energy_change_ev": -0.142, "largest_force_left_ev_per_angstrom": 0.037}, "structure_from_the_learned_potential": {"cubic_cell_side_angstrom": 10.53, "positions_angstrom": {"La": [[3.132, 7.678, 9.915], [1.87, 7.93, 6.326], [3.655, 4.826, 1.97], [9.982, 9.407, 2.311], [10.447, 2.688, 1.709], [6.03, 4.405, 9.748], [9.55, 9.31, 8.44], [9.539, 3.01, 8.031]], "N": [[9.095, 7.52, 3.756], [1.064, 3.725, 9.239], [1.976, 9.192, 4.106], [8.917, 2.168, 5.657], [6.414, 8.724, 7.575], [6.849, 3.972, 5.107], [3.988, 3.994, 4.45], [5.581, 1.859, 3.786], [2.857, 1.384, 4.483], [5.797, 6.348, 6.113], [5.116, 0.014, 5.779], [7.689, 10.459, 9.424]], "O": [[8.657, 5.953, 1.625], [4.947, 2.48, 6.53], [2.953, 8.2, 1.681], [9.71, 8.088, 0.144], [1.637, 9.413, 8.616], [2.874, 0.818, 7.252], [1.356, 3.516, 5.706], [7.476, 6.795, 10.04], [6.746, 1.201, 1.21], [8.756, 0.084, 3.726], [3.854, 3.66, 9.861], [7.191, 8.071, 1.746], [9.881, 5.565, 9.837], [6.567, 6.304, 3.484], [0.183, 0.921, 8.176], [8.162, 2.631, 9.962], [2.112, 3.049, 1.131], [5.18, 0.465, 8.471], [10.014, 8.03, 6.409], [5.151, 6.386, 8.769], [9.605, 4.132, 4.055], [1.467, 6.486, 8.402], [6.47, 8.55, 4.792], [5.612, 8.825, 10.162], [4.144, 7.435, 4.016], [3.858, 8.001, 7.346], [1.564, 4.018, 3.44], [0.77, 0.872, 2.892], [8.533, 5.896, 5.954], [9.38, 0.774, 0.827], [5.178, 6.456, 0.819], [2.323, 1.341, 9.716], [0.261, 0.211, 5.393], [4.366, 9.965, 3.149], [7.929, 2.776, 2.937], [1.935, 5.84, 0.309], [5.691, 3.594, 1.613], [7.322, 4.503, 7.75], [8.077, 10.213, 6.215], [0.488, 6.054, 5.112]], "Si": [[9.138, 0.558, 5.204], [6.237, 9.809, 8.935], [7.955, 1.115, 0.07], [6.423, 2.339, 2.35], [5.679, 7.138, 4.581], [2.599, 3.104, 4.607], [6.302, 7.551, 0.45], [9.003, 6.633, 0.158], [0.532, 4.494, 4.652], [5.329, 7.317, 7.474], [7.902, 6.923, 2.764], [9.542, 6.965, 5.261], [1.495, 0.297, 4.247], [6.542, 9.571, 6.049], [1.021, 5.399, 9.537], [8.27, 3.195, 4.514], [1.757, 0.516, 8.433], [3.311, 8.685, 3.163], [7.093, 5.19, 6.299], [2.385, 2.97, 10.038], [5.342, 3.148, 5.01], [4.483, 0.627, 4.24], [4.502, 0.977, 7.062]]}}, "structure_relaxed_by_dft": {"cubic_cell_side_angstrom": 10.53, "positions_angstrom": {"La": [[3.131, 7.66, 9.945], [1.913, 7.831, 6.339], [3.667, 4.833, 2.01], [9.871, 9.472, 2.287], [0.03, 2.69, 1.669], [6.018, 4.367, 9.709], [9.55, 9.297, 8.404], [9.53, 3.023, 8.017]], "N": [[9.077, 7.539, 3.751], [1.048, 3.663, 9.366], [2.004, 9.172, 4.163], [8.881, 2.178, 5.634], [6.424, 8.743, 7.575], [6.832, 3.996, 5.098], [3.951, 4.011, 4.51], [5.56, 1.879, 3.801], [2.831, 1.375, 4.5], [5.804, 6.374, 6.122], [5.103, 0.009, 5.786], [7.699, 10.469, 9.438]], "O": [[8.654, 5.971, 1.614], [4.944, 2.482, 6.539], [2.976, 8.16, 1.733], [9.763, 8.089, 0.129], [1.596, 9.405, 8.575], [2.878, 0.847, 7.28], [1.303, 3.508, 5.723], [7.52, 6.839, 10.012], [6.741, 1.236, 1.196], [8.657, 0.138, 3.695], [3.884, 3.572, 9.727], [7.211, 8.081, 1.719], [9.899, 5.574, 9.835], [6.559, 6.318, 3.483], [0.182, 0.944, 8.148], [8.098, 2.658, 9.906], [2.279, 3.014, 1.155], [5.189, 0.484, 8.478], [10.037, 7.998, 6.398], [5.174, 6.393, 8.773], [9.579, 4.151, 4.045], [1.52, 6.416, 8.451], [6.487, 8.563, 4.791], [5.614, 8.828, 10.148], [4.153, 7.449, 4.06], [3.865, 8.022, 7.38], [1.555, 3.973, 3.445], [0.77, 0.83, 2.877], [8.542, 5.891, 5.956], [9.391, 0.854, 0.787], [5.196, 6.468, 0.809], [2.295, 1.281, 9.745], [0.206, 0.194, 5.349], [4.376, 9.974, 3.151], [7.906, 2.789, 2.92], [1.954, 5.796, 0.369], [5.668, 3.606, 1.634], [7.323, 4.514, 7.735], [8.086, 10.215, 6.196], [0.48, 6.035, 5.081]], "Si": [[9.101, 0.582, 5.163], [6.245, 9.823, 8.937], [7.943, 1.16, 0.057], [6.403, 2.347, 2.352], [5.693, 7.16, 4.588], [2.573, 3.089, 4.64], [6.322, 7.553, 0.417], [9.03, 6.652, 0.152], [0.512, 4.472, 4.639], [5.332, 7.336, 7.492], [7.893, 6.936, 2.75], [9.536, 6.967, 5.243], [1.475, 0.259, 4.258], [6.549, 9.587, 6.043], [1.043, 5.353, 9.599], [8.246, 3.204, 4.486], [1.744, 0.504, 8.425], [3.329, 8.696, 3.195], [7.086, 5.206, 6.293], [2.444, 2.906, 10.045], [5.328, 3.159, 5.025], [4.478, 0.631, 4.246], [4.499, 0.98, 7.072]]}}, "run_times": ["a learned potential's quench at 7 K/ps in LAMMPS, 4 melts to a run, 4 runs (399 to 401 atoms): 3,791 to 4,549 s each on 4 vCPUs (AMD EPYC).", "a learned potential's quench of 6 small cells in LAMMPS (80 atoms): 230 s on 4 vCPUs (AMD EPYC).", "r²SCAN relaxation, 6 runs (78 to 83 atoms): 27 to 73 s each on 16 vCPUs (AMD EPYC, Intel Xeon).", "r²SCAN single point, 6 runs (78 to 83 atoms): 6 to 16 s each on 16 vCPUs (AMD EPYC, Intel Xeon).", "HSE06 single point, 6 runs (78 to 83 atoms): 15 to 44 s each on 16 vCPUs (AMD EPYC, Intel Xeon)."]}